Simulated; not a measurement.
{"material": "I4/mmm Mn₃Ga(001) on Amm2 BaTiO₃(010)", "family": "metals on semiconductors and insulators", "design": {"substrate": "BaTiO3 Amm2", "film": "Mn3Ga", "fit": 1}, "method": "One abrupt interface between two stoichiometric slabs in vacuum, at 0 K, with the film strained to the substrate. Indices are on the axes of each space group's standard setting. Each crystal was relaxed beforehand in r²SCAN+rVV10 in VASP. The learned potential PET-MAD ranked its faces and endings, and with D3 chose the arrangement, and but for magnetic metals and some other magnets set the film's thinning and inner displacements and each slab's far face, which DFT holds as they are. r²SCAN+rVV10 in our DFT code (PAW, 480 eV, dipole correction) relaxed up to 6 Å on each side of the interface, and the same atoms of each slab alone, for up to three pairs of endings. The values are those of the pair with the highest work of separation less the cost of its two cuts, which is the potential's less what the bare slabs gain in DFT. Band edges are those of the unstrained bulk crystals in HSE06, plus any spin–orbit shift from r²SCAN in VASP, lined up by the atoms' potentials in each slab's middle, and followed to the interface along any field there.", "check_against_measurements": {"summary": "The barriers were compared with published measurements on 249 pairs, whatever face was measured and with a pair's two barriers related by its measured gap, and were 0.45 eV off for electrons and 0.53 for holes (root mean square), with the largest misses on wide gaps. Their differences between two substrates under one metal beat predicting none, though for electrons only narrowly without the gaps of over 5 eV, but those between two metals on one substrate didn't: they were 0.44 eV off against 0.38, though 70% of those measured at 0.2 eV or more had the right sign. The works were compared with those of 62 pairs, mostly from liquid drops on ceramics or glass and then raised by 28% (the median by which the solid metals' calculated surface energies exceed their liquids' measured surface tensions), and were 0.76 J/m² too high on average, most of all on nitrides, SiC and diamond, and their differences were worse than predicting none (1.04 against 0.54 J/m²). The dipole is unchecked. Where two metals' barriers were calculated to differ by 0.65 eV or more, the measured difference was typically a third of that, so a ranking of metals is the calculation's, and may not hold in real contacts. The 25 electron barriers that were calculated at 0.6 eV or less, with 1.5 eV or more for holes, were 0.5 eV too low on average. About a fifth of the library was added after this comparison: most of its magnets, ordered alloys and semimetals, every crystal of over 24 atoms, and those with Pr, Nd or a noble gas. Eleven electron barriers with those metals, seven of them Cr's, were then 0.77 eV off, or 0.43 without Cr on BN, which was 2.2 eV too low. Three more were stopped unfinished.", "properties": {"electron barrier": {"bar": "missed, with an error in a change of substrate of 0.63 eV, against a bar of 0.40 and 1.31 for predicting no change", "least_change_taken_as_resolved": "0.65 eV"}, "hole barrier": {"bar": "missed, with an error in a change of substrate of 0.80 eV, against a bar of 0.40 and 1.71 for predicting no change", "least_change_taken_as_resolved": "0.8 eV"}}, "failed": {"a barrier's change between two metals on one substrate": "an error of 0.44 eV, against a bar of 0.40 and 0.38 for predicting no change", "work of separation": "an error in a change of 1.04 J/m², against a bar of 0.45 and 0.54 for predicting no change"}}, "known_limit": "Against measurements of liquid metals on crystals with a gap, this method's works of separation did worse than predicting no change. They are those of ideal, clean faces, and can be many times the measured ones, above all on diamond, SiC and nitrides.", "warnings": ["r²SCAN often makes a magnetic metal's moments too large, as it may Mn₃Ga's.", "Nothing tests how far the two crystals would react in time, or whether this interface could be grown. Other faces, endings or oxygen contents can give very different values."], "caution": "Some of these results are doubtful; see the notes after them.", "substrate": {"formula": "BaTiO3", "space_group": "Amm2", "lattice_lengths_A": [3.972, 5.668, 5.683], "face": "(010)", "cells_in_the_ending": 1, "outer_planes_before_relaxing": "O, BaTiO at 1.4 Å, O₂ at 2.8 Å (the cut goes through a plane of O₂, and leaves it partly filled, with O)", "on_the_relaxed_bare_face": "each element's outermost atom lies at a depth of 0.0 Å for O, 1.1 Å for Ba and 1.2 Å for Ti", "hse06_gap_eV": 3.52, "r2scan_rvv10_gap_without_spin_orbit_coupling_eV": 2.44, "spin_orbit_coupling_included": true, "bare_ionisation_energy_eV": 6.99, "bare_electron_affinity_eV": 3.47}, "film": {"formula": "Mn3Ga", "space_group": "I4/mmm", "lattice_lengths_A": [3.802, 3.802, 7.279], "face": "(001)", "cells_in_the_ending": 1, "outer_planes_before_relaxing": "Mn₂, MnGa at 1.8 Å", "on_the_relaxed_bare_face": "each element's outermost atom lies at a depth of 0.0 Å for Mn and 1.9 Å for Ga", "note": "The lattice lengths are the unstrained crystal's, and the bare levels the strained film's.", "bare_work_function_eV": 4.23}, "fit": "3 cells of Mn₃Ga(001) on 2 of BaTiO₃(010), with [100] along [100], in 45.1 Å² and 118 atoms; the film is strained by +4.5% and −0.4% in the plane and −2.2% along its normal", "values": {"electron_barrier_eV": 0.15, "hole_barrier_eV": 3.36, "work_of_separation_J_per_m2": 1.38, "shortest_distance_across_A": 1.97, "interface_dipole_eV": 0.6}, "standard_errors": {"electron_barrier_eV": 0.2, "hole_barrier_eV": 0.2, "interface_dipole_eV": 0.2}, "definitions": {"electron_barrier_eV": "The substrate's conduction edge less the Fermi level.", "hole_barrier_eV": "The Fermi level less the substrate's valence edge.", "work_of_separation_J_per_m2": "The energy to part the interface into two relaxed slabs, with the film still strained.", "shortest_distance_across_A": "The shortest distance between an atom of the substrate and one of the film.", "interface_dipole_eV": "How far joining raises the film's levels against the substrate's, from where a common vacuum level puts them.", "standard_errors": "Rough allowances for tied endings, a field in a slab, charge in r²SCAN's bands or a semimetal's gap on the k-mesh. They aren't statistical, and leave out the method's own error."}, "search": ["the learned potential PET-MAD, with D3's dispersion, relaxed 32 placings of 2 pairs of endings, and has a work of separation of 2.27 J/m² for this one", "BaTiO₃ ends, before relaxing and in one cell of its face, in O, BaTiO at 1.4 Å, O₂ at 2.8 Å (the cut goes through a plane of O₂, and leaves it partly filled, with O)", "Mn₃Ga ends, before relaxing and in one cell of its face, in Mn₂, MnGa at 1.8 Å", "the potential has no spin, and was given V in place of Mn", "in the search, magnetic Mn₃Ga kept its bulk's structure throughout"], "other_endings": ["in the same DFT with Mn₃Ga ending in MnGa, Mn₂ at 1.8 Å, which ranks 0.12 J/m² behind: electron barrier 0.22 eV, hole barrier 3.30 eV, dipole +0.63 eV and work of separation 1.28 J/m², with a bare work function of 4.32 eV for Mn₃Ga and Mn–O nearest across (its joined cell's furthest atom, of O, moved 2.62 Å; less sure, for charge in r²SCAN's own bands and a rearranged joined cell)"], "bonding": "shortest distance across 1.97 Å (Mn–O, the film's atom first); contacts within 1.17 times their covalent radii and 0.7 Å of both atoms' shortest: Mn–O 8.9 per nm² at 1.97–2.06 Å, Mn–Ba 4.4 per nm² at 3.44–3.48 Å", "magnetism": ["bulk Mn₃Ga is ferrimagnetic, with 3.7 µB on Mn (opposed) and 2.9 µB on Mn and 2.0 µB for each formula unit, which came lowest from 10 collinear starts in VASP's r²SCAN before it was relaxed, by 82 meV for each magnetic atom; longer and non-collinear orders weren't tried, and the real crystal's may differ", "in our DFT code's spheres, which differ from VASP's, its magnetic atoms nearest the interface have 3.1 to 3.8 µB on Mn, against 4.0 µB on Mn at the bare face; inside the slab they have 2.9 to 3.6 µB on Mn", "with spins started as in the bulk, the joined cell has 27.6 µB, and its parts 30.6"], "moments_of_the_structures_atoms_bohr_magnetons": [-0.0, -0.0, -0.0, -0.0, -0.0, -0.0, -0.0, -0.0, 0.0, 0.0, -0.0, -0.0, -0.0, 0.0, 0.0, 0.0, -0.0, -0.02, 0.0, 0.0, 0.0, -0.0, -0.08, 0.01, 0.01, 0.01, -0.0, -0.11, 0.01, 0.0, -0.0, 0.0, -0.03, 0.01, 0.06, -0.0, -0.0, -0.0, -0.0, -0.0, -0.0, -0.0, -0.0, 0.0, -0.0, -0.0, -0.0, -0.0, 0.0, 0.0, 0.0, -0.0, -0.02, 0.0, 0.0, 0.0, -0.0, -0.09, 0.01, 0.01, 0.01, -0.0, -0.11, 0.01, 0.01, -0.0, 0.0, -0.06, 0.03, 0.07, -4.0, 0.05, 2.61, 3.06, -3.61, -0.09, 2.94, 2.96, -3.64, -0.09, 2.84, 2.72, -3.65, -0.09, 3.22, 3.82, -3.99, 0.05, 2.61, 3.05, -3.61, -0.09, 2.94, 2.95, -3.64, -0.09, 2.85, 2.84, -3.72, -0.08, 3.63, 3.28, -3.99, 0.05, 2.6, 3.06, -3.61, -0.09, 2.95, 2.95, -3.64, -0.09, 2.78, 2.74, -3.65, -0.1, 3.74, 3.14], "structure": {"cell_A": [[3.972, 0.0, 0.0], [0.0, 11.367, 0.0], [0.0, 0.0, 48.0]], "symbols": "O Ba Ti O O O Ba Ti O O O Ba Ti O O O Ba Ti O O O Ba Ti O O O Ba Ti O O O Ba Ti O O O Ba Ti O O O Ba Ti O O O Ba Ti O O O Ba Ti O O O Ba Ti O O O Ba Ti O O O Ba Ti O O Mn Ga Mn Mn Mn Ga Mn Mn Mn Ga Mn Mn Mn Ga Mn Mn Mn Ga Mn Mn Mn Ga Mn Mn Mn Ga Mn Mn Mn Ga Mn Mn Mn Ga Mn Mn Mn Ga Mn Mn Mn Ga Mn Mn Mn Ga Mn Mn", "substrate_atoms": 70, "positions_from_the_learned_potential_A": [[1.98, 1.42, 7.39], [0.0, 0.01, 8.45], [2.0, 2.63, 8.64], [3.97, 3.01, 8.55], [1.99, 1.51, 10.06], [1.98, 4.43, 9.94], [0.0, 2.85, 11.44], [1.99, 5.6, 11.38], [3.97, 0.06, 11.39], [1.99, 4.35, 12.8], [1.99, 1.51, 12.85], [0.0, 0.01, 14.24], [1.99, 2.78, 14.24], [0.0, 2.92, 14.24], [1.99, 1.51, 15.63], [1.99, 4.35, 15.68], [0.0, 2.85, 17.07], [1.99, 5.62, 17.07], [0.0, 0.08, 17.07], [1.99, 4.35, 18.47], [1.99, 1.51, 18.51], [0.0, 0.01, 19.91], [1.99, 2.78, 19.91], [0.0, 2.92, 19.91], [1.98, 1.46, 21.34], [1.99, 4.32, 21.41], [0.0, 2.9, 22.73], [2.0, 5.75, 22.69], [3.96, 0.04, 22.76], [2.02, 4.24, 24.34], [1.97, 1.49, 24.15], [3.9, 0.06, 25.37], [2.0, 2.85, 25.7], [0.05, 3.0, 26.31], [1.94, 1.15, 26.78], [1.98, 7.1, 7.39], [0.0, 5.69, 8.45], [2.0, 8.31, 8.64], [3.97, 8.7, 8.55], [1.99, 7.2, 10.06], [1.98, 10.12, 9.94], [0.0, 8.54, 11.44], [1.99, 11.28, 11.38], [3.97, 5.75, 11.39], [1.99, 10.04, 12.8], [1.99, 7.2, 12.85], [0.0, 5.69, 14.24], [1.99, 8.47, 14.24], [0.0, 8.6, 14.24], [1.99, 7.2, 15.63], [1.99, 10.04, 15.68], [0.0, 8.53, 17.07], [1.99, 11.31, 17.07], [0.0, 5.76, 17.07], [1.99, 10.04, 18.47], [1.99, 7.2, 18.51], [0.0, 5.69, 19.91], [1.99, 8.47, 19.91], [0.0, 8.6, 19.91], [1.99, 7.14, 21.34], [1.98, 10.0, 21.41], [3.97, 8.59, 22.73], [1.96, 0.06, 22.69], [0.02, 5.72, 22.77], [1.96, 9.93, 24.34], [2.01, 7.18, 24.17], [0.09, 5.73, 25.38], [1.95, 8.55, 25.71], [3.93, 8.71, 26.33], [2.07, 6.86, 26.8], [2.99, 0.18, 40.61], [1.0, 9.66, 40.61], [2.99, 9.66, 38.83], [1.0, 0.18, 38.83], [1.0, 9.66, 37.05], [2.99, 0.18, 37.05], [1.0, 0.18, 35.27], [2.99, 9.66, 35.27], [2.99, 0.18, 33.49], [1.0, 9.66, 33.49], [2.99, 9.66, 31.71], [1.0, 0.18, 31.71], [1.0, 9.66, 29.93], [2.99, 0.18, 29.93], [1.0, 0.18, 28.16], [2.99, 9.66, 28.16], [2.99, 7.76, 40.61], [1.0, 5.87, 40.61], [2.99, 5.87, 38.83], [1.0, 7.76, 38.83], [1.0, 5.87, 37.05], [2.99, 7.76, 37.05], [1.0, 7.76, 35.27], [2.99, 5.87, 35.27], [2.99, 7.76, 33.49], [1.0, 5.87, 33.49], [2.99, 5.87, 31.71], [1.0, 7.76, 31.71], [1.0, 5.87, 29.93], [2.99, 7.76, 29.93], [1.0, 7.76, 28.16], [2.99, 5.87, 28.16], [2.99, 3.97, 40.61], [1.0, 2.08, 40.61], [2.99, 2.08, 38.83], [1.0, 3.97, 38.83], [1.0, 2.08, 37.05], [2.99, 3.97, 37.05], [1.0, 3.97, 35.27], [2.99, 2.08, 35.27], [2.99, 3.97, 33.49], [1.0, 2.08, 33.49], [2.99, 2.08, 31.71], [1.0, 3.97, 31.71], [1.0, 2.08, 29.93], [2.99, 3.97, 29.93], [1.0, 3.97, 28.16], [2.99, 2.08, 28.16]], "relaxed_positions_A": [[1.98, 1.42, 7.39], [0.0, 0.01, 8.45], [2.0, 2.63, 8.64], [3.97, 3.01, 8.55], [1.99, 1.51, 10.06], [1.98, 4.43, 9.94], [0.0, 2.85, 11.44], [1.99, 5.6, 11.38], [3.97, 0.06, 11.39], [1.99, 4.35, 12.8], [1.99, 1.51, 12.85], [0.0, 0.01, 14.24], [1.99, 2.78, 14.24], [0.0, 2.92, 14.24], [1.99, 1.51, 15.63], [1.99, 4.35, 15.68], [0.0, 2.85, 17.07], [1.99, 5.62, 17.07], [0.0, 0.08, 17.07], [1.99, 4.35, 18.47], [1.99, 1.51, 18.51], [0.0, 0.01, 19.91], [1.99, 2.78, 19.91], [0.0, 2.92, 19.91], [1.98, 1.47, 21.35], [1.98, 4.33, 21.4], [-0.01, 2.9, 22.72], [2.0, 5.69, 22.7], [3.97, 0.07, 22.79], [1.98, 4.38, 24.27], [1.97, 1.51, 24.2], [3.94, 0.08, 25.55], [1.92, 2.83, 25.48], [-0.01, 2.99, 25.58], [1.93, 1.65, 27.01], [1.98, 7.1, 7.39], [0.0, 5.69, 8.45], [2.0, 8.31, 8.64], [3.97, 8.7, 8.55], [1.99, 7.2, 10.06], [1.98, 10.12, 9.94], [0.0, 8.54, 11.44], [1.99, 11.28, 11.38], [3.97, 5.75, 11.39], [1.99, 10.04, 12.8], [1.99, 7.2, 12.85], [0.0, 5.69, 14.24], [1.99, 8.47, 14.24], [0.0, 8.6, 14.24], [1.99, 7.2, 15.63], [1.99, 10.04, 15.68], [0.0, 8.53, 17.07], [1.99, 11.31, 17.07], [0.0, 5.76, 17.07], [1.99, 10.04, 18.47], [1.99, 7.2, 18.51], [0.0, 5.69, 19.91], [1.99, 8.47, 19.91], [0.0, 8.6, 19.91], [1.99, 7.16, 21.34], [1.99, 10.01, 21.4], [3.99, 8.57, 22.72], [1.98, 0.01, 22.69], [-0.0, 5.75, 22.78], [1.98, 10.06, 24.3], [1.99, 7.2, 24.18], [0.03, 5.76, 25.54], [2.09, 8.52, 25.49], [3.96, 8.65, 25.65], [1.95, 7.22, 26.94], [2.79, 0.77, 41.04], [0.81, 10.24, 41.04], [2.79, 10.24, 39.27], [0.81, 0.77, 39.27], [0.81, 10.24, 37.49], [2.79, 0.77, 37.49], [0.81, 0.77, 35.71], [2.79, 10.24, 35.71], [2.79, 0.77, 33.93], [0.81, 10.24, 33.93], [2.8, 10.24, 32.16], [0.82, 0.76, 32.16], [0.83, 10.23, 30.35], [2.83, 0.79, 30.42], [0.94, 0.83, 28.56], [2.83, 10.28, 28.64], [2.79, 8.35, 41.04], [0.81, 6.46, 41.04], [2.79, 6.46, 39.27], [0.81, 8.35, 39.27], [0.81, 6.46, 37.49], [2.79, 8.35, 37.49], [0.81, 8.35, 35.71], [2.79, 6.46, 35.71], [2.79, 8.35, 33.93], [0.81, 6.46, 33.93], [2.78, 6.47, 32.16], [0.8, 8.35, 32.14], [0.76, 6.5, 30.33], [2.8, 8.35, 30.36], [0.88, 8.44, 28.22], [2.68, 6.41, 28.58], [2.79, 4.56, 41.04], [0.81, 2.67, 41.04], [2.79, 2.67, 39.27], [0.81, 4.56, 39.27], [0.81, 2.67, 37.49], [2.79, 4.56, 37.49], [0.81, 4.56, 35.71], [2.79, 2.67, 35.71], [2.79, 4.56, 33.93], [0.81, 2.67, 33.93], [2.79, 2.66, 32.18], [0.79, 4.58, 32.14], [0.79, 2.65, 30.39], [2.77, 4.55, 30.43], [0.77, 4.5, 28.66], [2.75, 2.68, 28.51]], "largest_force_eV_per_A": 0.065}, "notes_on_the_results": {"warnings": ["BaTiO₃'s bare levels, and so the dipole, are those of its partly filled plane, and may be far from a real surface's. So may the line-up, where the crystals hardly bond.", "The Fermi level has reached r²SCAN's own conduction band, whose carriers hold it back, so the barriers are less sure. The edges are read just behind the relaxed atoms."]}, "run_times": ["structure search with the learned potential PET-MAD and D3 (118 atoms): 281 s on 16 vCPUs (AMD EPYC).", "r²SCAN+rVV10 potentials and edges of a bulk crystal in our DFT code (5 atoms): 17 s on 16 vCPUs (Intel Xeon).", "HSE06 band edges of a bulk crystal in our DFT code (5 atoms): 19 s on 16 vCPUs (Intel Xeon).", "r²SCAN+rVV10 relaxation of a slab in our DFT code, 7 runs (48 to 118 atoms): 85 to 3,885 s each on 16 vCPUs (Intel Xeon).", "r²SCAN+rVV10 single point of a slab in our DFT code, 2 runs (118 atoms): 645 to 655 s each on 60 vCPUs (Intel Xeon).", "r²SCAN+rVV10 single point of a slab in our DFT code, 3 runs (48 to 70 atoms): 107 to 449 s each on 16 vCPUs (Intel Xeon)."]}